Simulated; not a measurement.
{"series": "The 180° wall on (110), with the tetragonal pattern reversed and the polar layers shifted by half a cell, moving so that each oxygen stays within its own tetrahedron of cations, in crystals of the fluorite family on their own lattices", "what_changes": "the crystal", "about": "These values are gathered from the members' own records, and the series may have further members that aren't given here. A pair of members is compared in the methods that have both. The methods disagree on it if two put it in opposite orders, each by more than any stated margin, and it's otherwise too close to tell if one is within that margin. Signs are counted likewise. A percentage is null where the mean size is within the margin. Agreement between methods doesn't show that they're right.", "quantities": [{"quantity": "the wall's energy, in mJ/m²", "methods_and_checks": ["Plane-wave PAW DFT at 0 K in the DFT code. r²SCAN+rVV10, r²SCAN and PBEsol each have their own structures, and the LDA and HSE06 are single points on the first's, scaled to their own lattices. No directly measured wall energy was found to check these against."], "members": [{"member": "Hf₀.₅Zr₀.₅O₂ (ordered, in planes that alternate along c)", "note": "In r²SCAN+rVV10: The cell's two walls aren't alike, so the energy rests on their mean, while the step is one's. Even in the middles of the domains, atoms lie up to 0.08 Å from the perfect crystal's places, so the two walls may feel each other. In r²SCAN: The cell's two walls aren't alike, so the energy rests on their mean, while the step is one's. Even in the middles of the domains, atoms lie up to 0.08 Å from the perfect crystal's places, so the two walls may feel each other. In PBEsol: The cell's two walls aren't alike, so the energy rests on their mean, while the step is one's. Even in the middles of the domains, atoms lie up to 0.07 Å from the perfect crystal's places, so the two walls may feel each other. This wall splits into a reversal and a separate fault in the layers' stacking. Its energy falls as those move apart, so it depends on this cell's length. In r²SCAN+rVV10, 2 of the forms relaxed into a barred structure that lies lower, so this wall is only metastable.", "r²SCAN+rVV10": 553.2, "r²SCAN": 543.9, "PBEsol": 521.9, "LDA": 546.9, "HSE06": 548.9}, {"member": "ZrO₂", "note": "In r²SCAN+rVV10: Even in the middles of the domains, atoms lie up to 0.10 Å from the perfect crystal's places, so the two walls may feel each other. In r²SCAN: Even in the middles of the domains, atoms lie up to 0.10 Å from the perfect crystal's places, so the two walls may feel each other. In PBEsol: Even in the middles of the domains, atoms lie up to 0.09 Å from the perfect crystal's places, so the two walls may feel each other. This wall splits into a reversal and a separate fault in the layers' stacking. Its energy falls as those move apart, so it depends on this cell's length. In r²SCAN+rVV10, 1 of the forms relaxed into a barred structure that lies lower, so this wall is only metastable.", "r²SCAN+rVV10": 493.0, "r²SCAN": 483.2, "PBEsol": 470.0, "LDA": 490.2, "HSE06": 493.6}], "agreement": {"margin": 2.0, "all methods": {"on_each_member's_sign": {"agree": 2, "disagree": 0}, "on_each_pair's_order": {"agree": 1, "disagree": 0}}, "r²SCAN against r²SCAN+rVV10": {"on_each_member's_sign": {"agree": 2, "disagree": 0}, "on_each_pair's_order": {"agree": 1, "disagree": 0}, "mean_difference": -9.55, "mean_absolute_difference_as_percent_of_the_mean_size": 1.8, "mean_absolute_difference_in_changes_between_members_as_percent_of_their_mean_size": 0.8}, "PBEsol against r²SCAN+rVV10": {"on_each_member's_sign": {"agree": 2, "disagree": 0}, "on_each_pair's_order": {"agree": 1, "disagree": 0}, "mean_difference": -27.2, "mean_absolute_difference_as_percent_of_the_mean_size": 5.2, "mean_absolute_difference_in_changes_between_members_as_percent_of_their_mean_size": 13.8}, "LDA against r²SCAN+rVV10": {"on_each_member's_sign": {"agree": 2, "disagree": 0}, "on_each_pair's_order": {"agree": 1, "disagree": 0}, "mean_difference": -4.55, "mean_absolute_difference_as_percent_of_the_mean_size": 0.9, "mean_absolute_difference_in_changes_between_members_as_percent_of_their_mean_size": 5.8}, "HSE06 against r²SCAN+rVV10": {"on_each_member's_sign": {"agree": 2, "disagree": 0}, "on_each_pair's_order": {"agree": 1, "disagree": 0}, "mean_difference": -1.85, "mean_absolute_difference_as_percent_of_the_mean_size": 0.5, "mean_absolute_difference_in_changes_between_members_as_percent_of_their_mean_size": 8.1}}}]}